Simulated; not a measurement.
{"material": "Pm-3m MgAu(110) on P6₃/mmc Zr₂N₂S(0001)", "family": "metals on semiconductors and insulators", "design": {"substrate": "Zr2N2S", "film": "MgAu", "fit": 1}, "method": "One abrupt interface between two stoichiometric slabs in vacuum, at 0 K, with the film strained to the substrate. Indices are on the axes of each space group's standard setting. Each crystal was relaxed beforehand in r²SCAN+rVV10 in VASP. The learned potential PET-MAD ranked its faces and endings, and with D3 chose the arrangement, and but for magnetic metals and some other magnets set the film's thinning and inner displacements and each slab's far face, which DFT holds as they are. r²SCAN+rVV10 in our DFT code (PAW, 480 eV, dipole correction) relaxed up to 6 Å on each side of the interface, and the same atoms of each slab alone, for up to three pairs of endings. The values are those of the pair with the highest work of separation less the cost of its two cuts, which is the potential's less what the bare slabs gain in DFT. Band edges are those of the unstrained bulk crystals in HSE06, plus any spin–orbit shift from r²SCAN in VASP, lined up by the atoms' potentials in each slab's middle, and followed to the interface along any field there.", "check_against_measurements": {"summary": "The barriers were compared with published measurements on 249 pairs, whatever face was measured and with a pair's two barriers related by its measured gap, and were 0.45 eV off for electrons and 0.53 for holes (root mean square), with the largest misses on wide gaps. Their differences between two substrates under one metal beat predicting none, though for electrons only narrowly without the gaps of over 5 eV, but those between two metals on one substrate didn't: they were 0.44 eV off against 0.38, though 70% of those measured at 0.2 eV or more had the right sign. The works were compared with those of 62 pairs, mostly from liquid drops on ceramics or glass and then raised by 28% (the median by which the solid metals' calculated surface energies exceed their liquids' measured surface tensions), and were 0.76 J/m² too high on average, most of all on nitrides, SiC and diamond, and their differences were worse than predicting none (1.04 against 0.54 J/m²). The dipole is unchecked. Where two metals' barriers were calculated to differ by 0.65 eV or more, the measured difference was typically a third of that, so a ranking of metals is the calculation's, and may not hold in real contacts. The 25 electron barriers that were calculated at 0.6 eV or less, with 1.5 eV or more for holes, were 0.5 eV too low on average. About a fifth of the library was added after this comparison: most of its magnets, ordered alloys and semimetals, every crystal of over 24 atoms, and those with Pr, Nd or a noble gas. Eleven electron barriers with those metals, seven of them Cr's, were then 0.77 eV off, or 0.43 without Cr on BN, which was 2.2 eV too low. Three more were stopped unfinished.", "properties": {"electron barrier": {"bar": "missed, with an error in a change of substrate of 0.63 eV, against a bar of 0.40 and 1.31 for predicting no change", "least_change_taken_as_resolved": "0.65 eV"}, "hole barrier": {"bar": "missed, with an error in a change of substrate of 0.80 eV, against a bar of 0.40 and 1.71 for predicting no change", "least_change_taken_as_resolved": "0.8 eV"}}, "failed": {"a barrier's change between two metals on one substrate": "an error of 0.44 eV, against a bar of 0.40 and 0.38 for predicting no change", "work of separation": "an error in a change of 1.04 J/m², against a bar of 0.45 and 0.54 for predicting no change"}}, "known_limit": "Against measurements of liquid metals on crystals with a gap, this method's works of separation did worse than predicting no change. They are those of ideal, clean faces, and can be many times the measured ones, above all on diamond, SiC and nitrides.", "warnings": ["Nothing tests how far the two crystals would react in time, or whether this interface could be grown. Other faces, endings or oxygen contents can give very different values."], "caution": "Some of these results are doubtful; see the notes after them.", "substrate": {"formula": "Zr2N2S", "space_group": "P6_3/mmc", "lattice_lengths_A": [3.612, 3.612, 12.842], "face": "(0001)", "cells_in_the_ending": 1, "outer_planes_before_relaxing": "N, Zr at 0.4 Å, S at 2.3 Å", "on_the_relaxed_bare_face": "each element's outermost atom lies at a depth of 0.0 Å for N, 0.5 Å for Zr and 2.4 Å for S", "hse06_gap_eV": 1.43, "r2scan_rvv10_gap_without_spin_orbit_coupling_eV": 0.88, "spin_orbit_coupling_included": true, "bare_ionisation_energy_eV": 5.73, "bare_electron_affinity_eV": 4.3}, "film": {"formula": "MgAu", "space_group": "Pm-3m", "lattice_lengths_A": [3.253, 3.253, 3.253], "face": "(110)", "cells_in_the_ending": 1, "outer_planes_before_relaxing": "MgAu, MgAu at 2.3 Å", "on_the_relaxed_bare_face": "each element's outermost atom lies at a depth of 0.0 Å for Mg and 0.2 Å for Au", "note": "The lattice lengths are the unstrained crystal's, and the bare levels the strained film's.", "bare_work_function_eV": 4.17}, "fit": "4 cells of MgAu(110) on 5 of Zr₂N₂S(0001), with [001] along [1-100], in 56.5 Å² and 140 atoms; the film is strained by −1.9% and −3.9% in the plane and +2.7% along its normal", "values": {"electron_barrier_eV": -0.02, "hole_barrier_eV": 1.45, "work_of_separation_J_per_m2": 1.14, "shortest_distance_across_A": 2.15, "interface_dipole_eV": -0.11}, "standard_errors": {"electron_barrier_eV": 0.2, "hole_barrier_eV": 0.2, "interface_dipole_eV": 0.2}, "definitions": {"electron_barrier_eV": "The substrate's conduction edge less the Fermi level.", "hole_barrier_eV": "The Fermi level less the substrate's valence edge.", "work_of_separation_J_per_m2": "The energy to part the interface into two relaxed slabs, with the film still strained.", "shortest_distance_across_A": "The shortest distance between an atom of the substrate and one of the film.", "interface_dipole_eV": "How far joining raises the film's levels against the substrate's, from where a common vacuum level puts them.", "standard_errors": "Rough allowances for tied endings, a field in a slab, charge in r²SCAN's bands or a semimetal's gap on the k-mesh. They aren't statistical, and leave out the method's own error."}, "search": ["the learned potential PET-MAD, with D3's dispersion, relaxed 32 placings, and has a work of separation of 1.50 J/m² for this one", "Zr₂N₂S ends, before relaxing and in one cell of its face, in N, Zr at 0.4 Å, S at 2.3 Å", "MgAu ends, before relaxing and in one cell of its face, in MgAu, MgAu at 2.3 Å"], "other_endings": [], "bonding": "shortest distance across 2.15 Å (Mg–N, the film's atom first); contacts within 1.17 times their covalent radii and 0.7 Å of both atoms' shortest: Mg–N 7.1 per nm² at 2.15–2.32 Å, Au–Zr 5.3 per nm² at 2.95–3.10 Å", "structure": {"cell_A": [[0.0, 6.256, 0.0], [-9.029, -3.128, 0.0], [0.0, 0.0, 50.4]], "symbols": "N Zr S Zr N N Zr S Zr N N Zr S Zr N N Zr S Zr N N Zr S Zr N N Zr S Zr N N Zr S Zr N N Zr S Zr N N Zr S Zr N N Zr S Zr N N Zr S Zr N N Zr S Zr N N Zr S Zr N N Zr S Zr N N Zr S Zr N N Zr S Zr N N Zr S Zr N N Zr S Zr N N Zr S Zr N N Zr S Zr N Mg Au Mg Au Mg Au Mg Au Mg Au Mg Au Mg Au Mg Au Mg Au Mg Au Mg Au Mg Au Mg Au Mg Au Mg Au Mg Au Mg Au Mg Au Mg Au Mg Au", "substrate_atoms": 100, "positions_from_the_learned_potential_A": [[-5.42, 1.05, 7.24], [-7.22, 2.09, 7.78], [-7.22, 0.0, 9.66], [-7.23, 2.09, 11.55], [-5.42, 1.04, 11.99], [-7.22, 2.09, 13.73], [-5.42, 1.04, 14.17], [-7.22, -0.0, 16.07], [-5.42, 1.04, 17.96], [-7.22, 2.09, 18.41], [-5.42, 1.04, 20.15], [-7.22, 2.09, 20.59], [-7.22, -0.0, 22.49], [-7.22, 2.09, 24.38], [-5.42, 1.04, 24.83], [-7.22, 2.08, 26.58], [-5.42, 1.05, 26.97], [-7.23, -0.06, 28.89], [-5.47, 1.03, 30.62], [-7.23, 2.06, 31.18], [-1.8, 1.05, 7.24], [-3.61, 2.09, 7.78], [-3.61, 0.0, 9.66], [-3.61, 2.09, 11.55], [-1.81, 1.04, 11.99], [-3.61, 2.09, 13.73], [-1.81, 1.04, 14.17], [-3.61, -0.0, 16.07], [-1.81, 1.04, 17.96], [-3.61, 2.09, 18.41], [-1.81, 1.04, 20.15], [-3.61, 2.09, 20.59], [-3.61, -0.0, 22.49], [-3.61, 2.09, 24.38], [-1.81, 1.04, 24.83], [-3.61, 2.08, 26.58], [-1.8, 1.04, 26.99], [-3.57, -0.01, 28.97], [-1.86, 1.06, 30.83], [-3.82, 2.12, 31.36], [-3.61, 4.18, 7.24], [-5.42, -1.04, 7.78], [-5.42, 3.13, 9.66], [-5.42, -1.04, 11.55], [-3.61, 4.17, 11.99], [-5.42, -1.04, 13.73], [-3.61, 4.17, 14.17], [-5.42, 3.13, 16.07], [-3.61, 4.17, 17.96], [-5.42, -1.04, 18.41], [-3.61, 4.17, 20.15], [-5.42, -1.04, 20.59], [-5.42, 3.13, 22.49], [-5.42, -1.04, 24.38], [-3.61, 4.17, 24.83], [-5.41, -1.03, 26.58], [-3.62, 4.17, 26.99], [-5.42, 3.17, 28.93], [-3.57, 4.18, 30.83], [-5.35, -1.02, 31.33], [-7.22, -2.08, 7.24], [-9.03, -1.04, 7.78], [-9.03, -3.13, 9.66], [-0.0, 2.09, 11.55], [-7.22, -2.09, 11.99], [0.0, 2.09, 13.73], [-7.22, -2.09, 14.17], [0.0, 0.0, 16.07], [-7.22, -2.09, 17.96], [0.0, 2.09, 18.41], [-7.22, -2.09, 20.15], [0.0, 2.09, 20.59], [0.0, 0.0, 22.49], [0.0, 2.09, 24.38], [-7.22, -2.09, 24.83], [-0.01, 2.09, 26.58], [-7.23, -2.09, 26.99], [-0.01, 0.04, 28.93], [-7.23, -2.1, 30.88], [-0.08, 2.11, 31.33], [-9.03, 1.05, 7.24], [-1.8, 5.22, 7.78], [-1.81, 3.13, 9.66], [-1.81, 5.21, 11.55], [0.0, 4.17, 11.99], [-1.81, 5.21, 13.73], [0.0, 4.17, 14.17], [-1.81, 3.13, 16.07], [0.0, 4.17, 17.96], [-1.81, 5.21, 18.41], [0.0, 4.17, 20.15], [-1.81, 5.21, 20.59], [-1.81, 3.13, 22.49], [-1.81, 5.21, 24.38], [0.0, 4.17, 24.83], [-1.81, 5.21, 26.58], [-0.0, 4.18, 26.97], [-1.86, 3.12, 28.97], [-8.99, 1.03, 30.61], [-1.61, 5.24, 31.36], [-4.99, -0.71, 43.16], [-2.73, 3.98, 42.96], [-2.73, -0.71, 40.69], [-4.98, 3.98, 40.71], [-4.98, -0.71, 38.35], [-2.72, 3.98, 38.35], [-2.72, -0.7, 36.1], [-5.01, 3.98, 35.97], [-5.07, -0.77, 33.42], [-2.78, 4.01, 33.88], [-0.48, 5.54, 43.16], [-7.25, 0.85, 42.96], [-7.24, 2.42, 40.69], [-0.47, 3.98, 40.71], [-0.46, 5.54, 38.35], [-7.24, 0.85, 38.35], [-7.22, 2.37, 36.11], [-0.48, 4.0, 35.72], [-0.59, 5.56, 33.35], [-7.22, 0.95, 33.75], [-4.99, 2.42, 43.16], [-2.73, 0.85, 42.96], [-2.73, 2.42, 40.69], [-4.98, 0.85, 40.71], [-4.98, 2.42, 38.35], [-2.72, 0.85, 38.35], [-2.69, 2.43, 36.1], [-4.94, 0.87, 35.74], [-4.83, 2.43, 33.37], [-2.65, 0.88, 33.87], [-0.48, 2.42, 43.16], [-7.25, -2.28, 42.96], [-7.24, -0.71, 40.69], [-0.47, 0.85, 40.71], [-0.46, 2.42, 38.35], [-7.24, -2.28, 38.35], [-7.23, -0.66, 36.01], [-0.41, 0.85, 35.97], [-0.35, 2.36, 33.42], [-7.22, -2.37, 33.88]], "relaxed_positions_A": [[-5.42, 1.05, 7.24], [-7.22, 2.09, 7.78], [-7.22, 0.0, 9.66], [-7.23, 2.09, 11.55], [-5.42, 1.04, 11.99], [-7.22, 2.09, 13.73], [-5.42, 1.04, 14.17], [-7.22, 0.0, 16.07], [-5.42, 1.04, 17.96], [-7.22, 2.09, 18.41], [-5.42, 1.04, 20.15], [-7.22, 2.09, 20.59], [-7.22, 0.0, 22.49], [-7.22, 2.09, 24.38], [-5.42, 1.04, 24.83], [-7.22, 2.08, 26.57], [-5.42, 1.05, 26.99], [-7.22, -0.06, 28.89], [-5.46, 1.02, 30.65], [-7.23, 2.05, 31.19], [-1.8, 1.05, 7.24], [-3.61, 2.09, 7.78], [-3.61, 0.0, 9.66], [-3.61, 2.09, 11.55], [-1.81, 1.04, 11.99], [-3.61, 2.09, 13.73], [-1.81, 1.04, 14.17], [-3.61, 0.0, 16.07], [-1.81, 1.04, 17.96], [-3.61, 2.09, 18.41], [-1.81, 1.04, 20.15], [-3.61, 2.09, 20.59], [-3.61, 0.0, 22.49], [-3.61, 2.09, 24.38], [-1.81, 1.04, 24.83], [-3.61, 2.08, 26.58], [-1.8, 1.04, 27.01], [-3.57, -0.01, 28.95], [-1.86, 1.05, 30.87], [-3.81, 2.11, 31.34], [-3.61, 4.18, 7.24], [-5.42, -1.04, 7.78], [-5.42, 3.13, 9.66], [-5.42, -1.04, 11.55], [-3.61, 4.17, 11.99], [-5.42, -1.04, 13.73], [-3.61, 4.17, 14.17], [-5.42, 3.13, 16.07], [-3.61, 4.17, 17.96], [-5.42, -1.04, 18.41], [-3.61, 4.17, 20.15], [-5.42, -1.04, 20.59], [-5.42, 3.13, 22.49], [-5.42, -1.04, 24.38], [-3.61, 4.17, 24.83], [-5.41, -1.04, 26.57], [-3.62, 4.17, 27.01], [-5.42, 3.16, 28.9], [-3.55, 4.18, 30.87], [-5.34, -1.04, 31.33], [-7.22, -2.08, 7.24], [-9.03, -1.04, 7.78], [-9.03, -3.13, 9.66], [-0.0, 2.09, 11.55], [-7.22, -2.09, 11.99], [0.0, 2.09, 13.73], [-7.22, -2.09, 14.17], [0.0, 0.0, 16.07], [-7.22, -2.09, 17.96], [0.0, 2.09, 18.41], [-7.22, -2.09, 20.15], [0.0, 2.09, 20.59], [0.0, 0.0, 22.49], [0.0, 2.09, 24.38], [-7.22, -2.09, 24.83], [-0.01, 2.09, 26.57], [-7.22, -2.09, 27.01], [0.0, 0.03, 28.9], [-7.22, -2.1, 30.93], [-0.08, 2.09, 31.33], [-9.03, 1.05, 7.24], [-1.8, 5.22, 7.78], [-1.81, 3.13, 9.66], [-1.81, 5.21, 11.55], [0.0, 4.17, 11.99], [-1.81, 5.21, 13.73], [0.0, 4.17, 14.17], [-1.81, 3.13, 16.07], [0.0, 4.17, 17.96], [-1.81, 5.21, 18.41], [0.0, 4.17, 20.15], [-1.81, 5.21, 20.59], [-1.81, 3.13, 22.49], [-1.81, 5.21, 24.38], [0.0, 4.17, 24.83], [-1.81, 5.21, 26.58], [-0.0, 4.18, 26.99], [-1.85, 3.12, 28.95], [-8.99, 1.02, 30.64], [-1.61, 5.24, 31.34], [-4.98, -0.69, 43.17], [-2.72, 4.0, 42.97], [-2.71, -0.69, 40.71], [-4.97, 4.0, 40.73], [-4.97, -0.69, 38.37], [-2.71, 4.0, 38.37], [-2.72, -0.68, 36.11], [-5.02, 3.99, 35.95], [-5.06, -0.74, 33.44], [-2.77, 4.02, 33.86], [-0.47, 5.57, 43.17], [-7.24, 0.87, 42.97], [-7.23, 2.44, 40.71], [-0.46, 4.0, 40.73], [-0.45, 5.56, 38.37], [-7.22, 0.87, 38.37], [-7.22, 2.38, 36.11], [-0.49, 4.02, 35.77], [-0.58, 5.57, 33.39], [-7.22, 0.98, 33.69], [-4.98, 2.44, 43.17], [-2.72, 0.87, 42.97], [-2.71, 2.44, 40.71], [-4.97, 0.87, 40.73], [-4.97, 2.44, 38.37], [-2.71, 0.87, 38.37], [-2.69, 2.45, 36.1], [-4.92, 0.89, 35.78], [-4.83, 2.43, 33.4], [-2.64, 0.89, 33.86], [-0.47, 2.44, 43.17], [-7.24, -2.26, 42.97], [-7.23, -0.69, 40.71], [-0.46, 0.87, 40.73], [-0.45, 2.44, 38.37], [-7.22, -2.26, 38.37], [-7.22, -0.63, 36.01], [-0.4, 0.87, 35.95], [-0.35, 2.38, 33.44], [-7.22, -2.35, 33.87]], "largest_force_eV_per_A": 0.025}, "notes_on_the_results": {"warnings": ["The Fermi level has reached r²SCAN's own conduction band, whose carriers hold it back, so the barriers are less sure. The edges are read just behind the relaxed atoms.", "A negative barrier's size isn't reliable, since the edges were corrected after the charge had settled, and the k-mesh misses the band's extremum. It means that there is little or no barrier, and that the other is about the gap."]}, "run_times": ["structure search with the learned potential PET-MAD and D3 (140 atoms): 190 s on 16 vCPUs (AMD EPYC).", "r²SCAN+rVV10 potentials and edges of a bulk crystal in our DFT code (10 atoms): 8 s on 16 vCPUs (AMD EPYC).", "HSE06 band edges of a bulk crystal in our DFT code (10 atoms): 9 s on 16 vCPUs (AMD EPYC).", "r²SCAN+rVV10 relaxation of a slab in our DFT code, 3 runs (40 to 140 atoms): 34 to 862 s each on 16 vCPUs (Intel Xeon).", "r²SCAN+rVV10 single point of a slab in our DFT code, 3 runs (40 to 140 atoms): 76 to 1,008 s each on 16 vCPUs (Intel Xeon)."]}